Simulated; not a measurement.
{"material": "I4mm BaSrTi₂O₆(100) [perovskite (110)] on R-3m RbLaO₂(10-14)", "family": "junctions of semiconductors and insulators", "design": {"substrate": "RbLaO2", "film": "BaSrTi2O6", "fit": 1}, "method": "One abrupt interface between two stoichiometric slabs in vacuum, at 0 K, with the film strained to the substrate. Indices are on the axes of each space group's standard setting. Each crystal was relaxed beforehand in r²SCAN+rVV10 in VASP. The learned potential PET-MAD ranked its faces and endings, and with D3 chose the arrangement, and but for magnetic metals and some other magnets set the film's thinning and inner displacements and each slab's far face, which DFT holds as they are. r²SCAN+rVV10 in our DFT code (PAW, 480 eV, dipole correction) relaxed up to 6 Å on each side of the interface, and the same atoms of each slab alone, for up to three pairs of endings. The values are those of the pair with the highest work of separation less the cost of its two cuts, which is the potential's less what the bare slabs gain in DFT. Band edges are those of the unstrained bulk crystals in HSE06, plus any spin–orbit shift from r²SCAN in VASP, lined up by the atoms' potentials in each slab's middle, and followed to the interface along any field there.", "check_against_measurements": {"summary": "The valence offsets were compared with published measurements on 103 pairs, whatever face was measured, and the conduction offsets on 40, many of them derived from measured gaps. They were 0.91 and 0.93 eV off (root mean square). Half of the valence offsets were within 0.38 eV, but 19 missed by over 1 eV, and the worst by 3.9 eV. Sorted afterwards, those with a face that is said to be made neutral by a partly filled plane, or with a warning of a field, did no better than predicting no change, and those with a gap of over 6 eV were about 1.2 eV off. The work and the dipole are unchecked. About a fifth of the library was added after this comparison: most of its magnets, ordered alloys and semimetals, every crystal of over 24 atoms, and those with Pr, Nd or a noble gas.", "properties": {"valence offset": {"bar": "missed, with a mean error in a change of 0.92 eV, against a bar of 0.35 and 1.76 for predicting no change", "least_change_taken_as_resolved": "0.95 eV"}, "conduction offset": {"bar": "missed, with a mean error in a change of 0.70 eV, against a bar of 0.35 and 1.42 for predicting no change", "least_change_taken_as_resolved": "0.95 eV"}}}, "known_limit": "Our DFT code often warns that a k-mesh, which is shifted off Γ, lacks the crystal's symmetry. For 107 bulk crystals with that warning, the HSE06 gaps were within 0.1 eV of VASP's. Its effect on the slabs is untested.", "warnings": ["BaSrTi₂O₆ is a small ordered cell, which stands for a crystal whose mixed atoms are usually disordered. Its gap and band edges may differ from a random one's by a few tenths of an eV.", "Nothing tests how far the two crystals would react in time, or whether this interface could be grown. Other faces, endings or oxygen contents can give very different values."], "caution": "Some of these results are doubtful; see the notes after them.", "substrate": {"formula": "RbLaO2", "space_group": "R-3m", "lattice_lengths_A": [3.722, 3.722, 19.47], "face": "(10-14)", "cells_in_the_ending": 1, "outer_planes_before_relaxing": "RbLaO, O at 0.5 Å, RbLaO at 2.8 Å", "on_the_relaxed_bare_face": "each element's outermost atom lies at a depth of 0.0 Å for Rb, 0.1 Å for O and 0.3 Å for La", "hse06_gap_eV": 4.75, "r2scan_rvv10_gap_without_spin_orbit_coupling_eV": 3.78, "spin_orbit_coupling_included": true, "bare_ionisation_energy_eV": 4.5, "bare_electron_affinity_eV": -0.25}, "film": {"formula": "BaSrTi2O6", "space_group": "I4mm", "lattice_lengths_A": [5.577, 5.577, 7.928], "face": "(100)", "cells_in_the_ending": 1, "outer_planes_before_relaxing": "O₂, BaSrTi₂O₂ at 1.4 Å, O₄ at 2.8 Å (the cut goes through a plane of O₄, and leaves it partly filled, with O₂)", "on_the_relaxed_bare_face": "each element's outermost atom lies at a depth of 0.0 Å for O, 0.9 Å for Ba, 1.2 Å for Ti and 1.2 Å for Sr", "note": "The lattice lengths are the unstrained crystal's, and the bare levels the strained film's.", "hse06_gap_eV": 3.31, "r2scan_rvv10_gap_without_spin_orbit_coupling_eV": 2.23, "spin_orbit_coupling_included": true, "bare_ionisation_energy_eV": 7.09, "bare_electron_affinity_eV": 3.78}, "fit": "2 cells of BaSrTi₂O₆(100) on 3 of RbLaO₂(10-14), with [001] along [20-2-1], in 86.9 Å² and 224 atoms; the film is strained by +0.1% and −1.8% in the plane and +0.6% along its normal", "values": {"valence_offset_eV": -1.31, "conduction_offset_eV": -2.75, "work_of_separation_J_per_m2": 0.53, "shortest_distance_across_A": 2.57, "interface_dipole_eV": 1.28, "alignment": "staggered (type II), with the lower conduction edge in BaSrTi₂O₆ and the higher valence edge in RbLaO₂"}, "standard_errors": {}, "definitions": {"valence_offset_eV": "The film's valence edge less the substrate's.", "conduction_offset_eV": "The film's conduction edge less the substrate's.", "work_of_separation_J_per_m2": "The energy to part the interface into two relaxed slabs, with the film still strained.", "shortest_distance_across_A": "The shortest distance between an atom of the substrate and one of the film.", "interface_dipole_eV": "How far joining raises the film's levels against the substrate's, from where a common vacuum level puts them."}, "search": ["the learned potential PET-MAD, with D3's dispersion, relaxed 32 placings, and has a work of separation of 0.69 J/m² for this one", "RbLaO₂ ends, before relaxing and in one cell of its face, in RbLaO, O at 0.5 Å, RbLaO at 2.8 Å", "BaSrTi₂O₆ ends, before relaxing and in one cell of its face, in O₂, BaSrTi₂O₂ at 1.4 Å, O₄ at 2.8 Å (the cut goes through a plane of O₄, and leaves it partly filled, with O₂)", "BaSrTi₂O₆'s indices are on its ordered cell's axes, and its (100) is the (110) face of its parent perovskite"], "other_endings": [], "bonding": "shortest distance across 2.57 Å (O–La, the film's atom first); contacts within 1.17 times their covalent radii and 0.7 Å of both atoms' shortest: O–La 2.3 per nm² at 2.57–2.75 Å, Ba–O 2.3 per nm² at 2.58–3.18 Å, O–Rb 3.5 per nm² at 2.71–3.11 Å, Ti–Rb 1.2 per nm² at 3.67 Å, Ti–La 1.2 per nm² at 4.11 Å", "structure": {"cell_A": [[0.0, 7.784, 0.0], [-11.167, 0.0, 0.0], [0.0, 0.0, 51.2]], "symbols": "O Rb La O O Rb La O O Rb La O O Rb La O O Rb La O O Rb La O O Rb La O O Rb La O O Rb La O O Rb La O O Rb La O O Rb La O O Rb La O O Rb La O O Rb La O O Rb La O O Rb La O O Rb La O O Rb La O O Rb La O O Rb La O O O Ba Sr Ti Ti O O O O O O Ba Sr Ti Ti O O O O O O Ba Sr Ti Ti O O O O O O Ba Sr Ti Ti O O O O O O Ba Sr Ti Ti O O O O O O Ba Sr Ti Ti O O O O O O Ba Sr Ti Ti O O O O O O Ba Sr Ti Ti O O O O O O Ba Sr Ti Ti O O O O O O Ba Sr Ti Ti O O O O O O Ba Sr Ti Ti O O O O O O Ba Sr Ti Ti O O O O O O Ba Sr Ti Ti O O O O O O Ba Sr Ti Ti O O O O", "substrate_atoms": 84, "positions_from_the_learned_potential_A": [[-5.58, 7.28, 6.79], [-3.72, 4.9, 6.59], [-3.72, 0.94, 6.91], [-5.58, 2.61, 7.09], [-3.72, 1.22, 9.23], [-5.58, 6.66, 9.53], [-5.59, 2.84, 9.46], [-7.44, 4.4, 9.74], [-5.58, 2.97, 11.95], [-3.72, 0.66, 12.19], [-3.72, 4.56, 12.19], [-5.58, 6.14, 12.43], [-3.72, 4.75, 14.64], [-5.58, 2.44, 14.88], [-5.58, 6.34, 14.88], [-7.44, 0.14, 15.11], [-5.58, 6.53, 17.33], [-3.72, 4.22, 17.56], [-3.72, 0.33, 17.56], [-5.58, 1.92, 17.8], [-3.72, 0.48, 19.94], [-5.6, 6.01, 20.38], [-5.6, 2.07, 20.3], [-7.43, 3.67, 20.51], [-5.55, 2.27, 22.61], [-7.56, 0.07, 23.33], [-7.45, 3.87, 23.0], [-5.52, 5.32, 23.33], [-1.86, 7.28, 6.79], [-11.16, 4.9, 6.59], [-0.0, 0.94, 6.91], [-1.86, 2.61, 7.09], [-11.16, 1.22, 9.23], [-1.86, 6.66, 9.53], [-1.86, 2.84, 9.46], [-3.72, 4.4, 9.74], [-1.86, 2.97, 11.95], [-0.0, 0.66, 12.19], [-0.0, 4.56, 12.19], [-1.86, 6.14, 12.43], [-0.0, 4.75, 14.64], [-1.86, 2.44, 14.88], [-1.86, 6.34, 14.88], [-3.72, 0.14, 15.11], [-1.86, 6.53, 17.33], [0.0, 4.22, 17.56], [-0.0, 0.33, 17.56], [-1.86, 1.92, 17.8], [-11.16, 0.48, 19.96], [-1.83, 5.96, 20.22], [-1.85, 2.06, 20.26], [-3.74, 3.69, 20.53], [-1.88, 2.22, 22.57], [-3.67, 7.71, 22.97], [-3.67, 3.86, 22.87], [-1.84, 5.33, 22.85], [-9.31, 7.28, 6.79], [-7.44, 4.9, 6.59], [-7.45, 0.94, 6.91], [-9.31, 2.61, 7.09], [-7.44, 1.22, 9.23], [-9.3, 6.66, 9.53], [-9.31, 2.84, 9.46], [-11.17, 4.4, 9.74], [-9.31, 2.97, 11.95], [-7.44, 0.66, 12.19], [-7.44, 4.56, 12.19], [-9.31, 6.14, 12.43], [-7.44, 4.75, 14.64], [-9.31, 2.44, 14.88], [-9.31, 6.34, 14.88], [-11.17, 0.14, 15.11], [-9.31, 6.53, 17.33], [-7.44, 4.22, 17.56], [-7.44, 0.33, 17.56], [-9.31, 1.92, 17.8], [-7.44, 0.46, 19.97], [-9.3, 5.98, 20.34], [-9.3, 2.08, 20.3], [-11.16, 3.63, 20.47], [-9.3, 2.24, 22.64], [-11.14, 7.7, 23.03], [-0.05, 3.82, 22.94], [-9.36, 5.27, 23.09], [-1.1, 7.73, 44.61], [-4.26, 3.57, 44.61], [-11.05, 5.65, 43.68], [-11.06, 1.76, 43.4], [-2.95, 3.69, 43.45], [-2.4, 7.61, 43.44], [-2.68, 5.65, 43.6], [-2.65, 1.77, 43.44], [-3.97, 3.77, 41.95], [-1.13, 3.73, 42.2], [-1.37, 7.52, 41.95], [-4.21, 7.61, 42.21], [-2.67, 1.75, 40.66], [-2.67, 5.64, 40.66], [-10.98, 7.56, 40.7], [-11.11, 3.71, 40.7], [-11.05, 1.77, 40.71], [-11.03, 5.66, 40.67], [-1.27, 7.6, 39.28], [-4.07, 7.61, 39.28], [-4.06, 3.71, 39.28], [-1.27, 3.72, 39.28], [-11.04, 5.64, 37.88], [-11.04, 1.75, 37.88], [-2.67, 3.68, 37.88], [-2.67, 7.57, 37.88], [-2.67, 5.67, 37.88], [-2.66, 1.78, 37.88], [-4.06, 3.71, 36.48], [-1.27, 3.72, 36.47], [-1.27, 7.6, 36.48], [-4.06, 7.61, 36.48], [-2.67, 1.75, 35.07], [-2.67, 5.65, 35.07], [-11.04, 7.57, 35.07], [-11.04, 3.68, 35.07], [-11.05, 1.78, 35.07], [-11.04, 5.67, 35.07], [-1.27, 7.6, 33.67], [-4.07, 7.61, 33.66], [-4.06, 3.71, 33.67], [-1.27, 3.72, 33.67], [-11.04, 5.64, 32.27], [-11.04, 1.75, 32.27], [-2.67, 3.68, 32.27], [-2.67, 7.57, 32.27], [-2.67, 5.67, 32.27], [-2.66, 1.78, 32.26], [-4.01, 3.72, 30.77], [-1.23, 3.7, 30.87], [-1.3, 7.59, 30.79], [-4.08, 7.63, 30.89], [-2.67, 1.75, 29.48], [-2.68, 5.65, 29.5], [-11.11, 7.56, 29.47], [-11.0, 3.71, 29.49], [-11.04, 1.78, 29.39], [-11.04, 5.66, 29.45], [-1.12, 7.59, 27.89], [-3.93, 7.5, 28.22], [-4.19, 3.74, 27.85], [-1.37, 3.81, 28.17], [-11.02, 5.68, 26.46], [-11.02, 1.76, 26.77], [-2.38, 3.69, 26.7], [-2.94, 7.59, 26.74], [-2.67, 5.66, 26.45], [-2.63, 1.77, 26.69], [-1.06, 3.57, 25.48], [-4.27, 0.01, 25.57], [-6.68, 7.73, 44.61], [-9.84, 3.57, 44.61], [-5.46, 5.65, 43.68], [-5.48, 1.76, 43.4], [-8.54, 3.69, 43.45], [-7.98, 7.61, 43.44], [-8.26, 5.65, 43.6], [-8.23, 1.77, 43.44], [-9.56, 3.77, 41.95], [-6.71, 3.73, 42.2], [-6.95, 7.52, 41.95], [-9.8, 7.61, 42.21], [-8.26, 1.75, 40.66], [-8.25, 5.64, 40.66], [-5.4, 7.56, 40.7], [-5.53, 3.71, 40.7], [-5.47, 1.77, 40.71], [-5.45, 5.66, 40.67], [-6.85, 7.6, 39.28], [-9.65, 7.61, 39.28], [-9.65, 3.71, 39.28], [-6.85, 3.72, 39.28], [-5.46, 5.64, 37.88], [-5.46, 1.75, 37.88], [-8.25, 3.68, 37.88], [-8.25, 7.57, 37.88], [-8.25, 5.67, 37.88], [-8.24, 1.78, 37.88], [-9.65, 3.71, 36.48], [-6.86, 3.72, 36.47], [-6.85, 7.6, 36.48], [-9.65, 7.61, 36.48], [-8.25, 1.75, 35.07], [-8.25, 5.65, 35.07], [-5.46, 7.57, 35.07], [-5.46, 3.68, 35.07], [-5.46, 1.78, 35.07], [-5.45, 5.67, 35.07], [-6.85, 7.6, 33.67], [-9.65, 7.61, 33.66], [-9.65, 3.71, 33.67], [-6.85, 3.72, 33.67], [-5.46, 5.64, 32.27], [-5.46, 1.75, 32.27], [-8.25, 3.68, 32.27], [-8.25, 7.57, 32.27], [-8.25, 5.67, 32.27], [-8.24, 1.78, 32.26], [-9.62, 3.73, 30.79], [-6.83, 3.7, 30.87], [-6.89, 7.59, 30.78], [-9.68, 7.63, 30.89], [-8.23, 1.76, 29.51], [-8.23, 5.64, 29.52], [-5.52, 7.57, 29.43], [-5.38, 3.75, 29.42], [-5.45, 1.76, 29.38], [-5.45, 5.65, 29.47], [-6.67, 7.58, 27.87], [-9.54, 7.51, 28.22], [-9.79, 3.72, 27.87], [-6.93, 3.79, 28.15], [-5.48, 5.61, 26.15], [-5.5, 1.8, 26.73], [-8.07, 3.72, 26.78], [-8.49, 7.61, 26.78], [-8.23, 5.67, 26.57], [-8.24, 1.74, 26.78], [-6.93, 3.5, 25.41], [-9.75, 7.76, 25.52]], "relaxed_positions_A": [[-5.58, 7.28, 6.79], [-3.72, 4.9, 6.59], [-3.72, 0.94, 6.91], [-5.58, 2.61, 7.09], [-3.72, 1.22, 9.23], [-5.58, 6.66, 9.53], [-5.59, 2.84, 9.46], [-7.44, 4.4, 9.74], [-5.58, 2.97, 11.95], [-3.72, 0.66, 12.19], [-3.72, 4.56, 12.19], [-5.58, 6.14, 12.43], [-3.72, 4.75, 14.64], [-5.58, 2.44, 14.88], [-5.58, 6.34, 14.88], [-7.44, 0.14, 15.11], [-5.58, 6.53, 17.33], [-3.72, 4.22, 17.56], [-3.72, 0.33, 17.56], [-5.58, 1.92, 17.8], [-3.75, 0.53, 19.99], [-5.62, 6.03, 20.31], [-5.63, 2.09, 20.28], [-7.46, 3.74, 20.59], [-5.59, 2.31, 22.65], [-7.59, 0.06, 23.21], [-7.49, 3.87, 23.01], [-5.58, 5.39, 23.42], [-1.86, 7.28, 6.79], [-11.16, 4.9, 6.59], [-0.0, 0.94, 6.91], [-1.86, 2.61, 7.09], [-11.16, 1.22, 9.23], [-1.86, 6.66, 9.53], [-1.86, 2.84, 9.46], [-3.72, 4.4, 9.74], [-1.86, 2.97, 11.95], [0.0, 0.66, 12.19], [0.0, 4.56, 12.19], [-1.86, 6.14, 12.43], [0.0, 4.75, 14.64], [-1.86, 2.44, 14.88], [-1.86, 6.34, 14.88], [-3.72, 0.14, 15.11], [-1.86, 6.53, 17.33], [0.0, 4.22, 17.56], [0.0, 0.33, 17.56], [-1.86, 1.92, 17.8], [-11.17, 0.51, 20.03], [-1.86, 5.99, 20.2], [-1.87, 2.08, 20.23], [-3.77, 3.74, 20.55], [-1.94, 2.25, 22.6], [-3.71, 7.75, 22.9], [-3.7, 3.89, 22.83], [-1.87, 5.37, 22.9], [-9.31, 7.28, 6.79], [-7.44, 4.9, 6.59], [-7.45, 0.94, 6.91], [-9.31, 2.61, 7.09], [-7.44, 1.22, 9.23], [-9.3, 6.66, 9.53], [-9.31, 2.84, 9.46], [-11.17, 4.4, 9.74], [-9.31, 2.97, 11.95], [-7.44, 0.66, 12.19], [-7.44, 4.56, 12.19], [-9.31, 6.14, 12.43], [-7.44, 4.75, 14.64], [-9.31, 2.44, 14.88], [-9.31, 6.34, 14.88], [-11.17, 0.14, 15.11], [-9.31, 6.53, 17.33], [-7.44, 4.22, 17.56], [-7.44, 0.33, 17.56], [-9.31, 1.92, 17.8], [-7.46, 0.5, 20.05], [-9.34, 6.01, 20.31], [-9.31, 2.11, 20.28], [-11.18, 3.68, 20.52], [-9.32, 2.26, 22.66], [-11.19, 7.75, 22.99], [-0.09, 3.82, 22.93], [-9.45, 5.23, 23.44], [-1.04, 7.75, 44.59], [-4.2, 3.6, 44.59], [-10.99, 5.68, 43.66], [-11.0, 1.79, 43.38], [-2.9, 3.72, 43.43], [-2.34, 7.64, 43.43], [-2.62, 5.68, 43.58], [-2.6, 1.8, 43.43], [-3.92, 3.8, 41.94], [-1.07, 3.76, 42.18], [-1.31, 7.55, 41.94], [-4.16, 7.64, 42.19], [-2.62, 1.78, 40.64], [-2.61, 5.67, 40.64], [-10.93, 7.59, 40.68], [-11.05, 3.73, 40.68], [-10.99, 1.8, 40.69], [-10.97, 5.69, 40.66], [-1.22, 7.63, 39.27], [-4.01, 7.64, 39.26], [-4.01, 3.74, 39.27], [-1.22, 3.74, 39.27], [-10.99, 5.67, 37.86], [-10.99, 1.78, 37.86], [-2.61, 3.71, 37.86], [-2.61, 7.6, 37.86], [-2.61, 5.7, 37.86], [-2.6, 1.81, 37.86], [-4.01, 3.74, 36.46], [-1.22, 3.75, 36.46], [-1.22, 7.63, 36.46], [-4.01, 7.64, 36.46], [-2.61, 1.78, 35.06], [-2.61, 5.67, 35.06], [-10.99, 7.6, 35.06], [-10.99, 3.71, 35.06], [-10.99, 1.81, 35.06], [-10.98, 5.7, 35.06], [-1.22, 7.63, 33.65], [-4.01, 7.64, 33.65], [-4.01, 3.74, 33.65], [-1.22, 3.74, 33.65], [-10.99, 5.67, 32.25], [-10.99, 1.78, 32.25], [-2.61, 3.71, 32.25], [-2.61, 7.6, 32.25], [-2.61, 5.7, 32.25], [-2.6, 1.81, 32.25], [-3.97, 3.75, 30.79], [-1.19, 3.72, 30.88], [-1.24, 7.63, 30.8], [-4.01, 7.66, 30.91], [-2.61, 1.79, 29.48], [-2.62, 5.68, 29.47], [-11.06, 7.58, 29.42], [-10.94, 3.75, 29.45], [-10.99, 1.8, 29.4], [-10.99, 5.68, 29.49], [-1.04, 7.6, 27.89], [-3.87, 7.54, 28.23], [-4.16, 3.76, 27.88], [-1.32, 3.84, 28.19], [-10.91, 5.69, 26.22], [-10.96, 1.78, 26.76], [-2.33, 3.73, 26.7], [-2.87, 7.62, 26.73], [-2.61, 5.68, 26.5], [-2.59, 1.8, 26.72], [-1.01, 3.56, 25.5], [-4.18, 0.05, 25.57], [-6.63, 7.75, 44.59], [-9.79, 3.6, 44.59], [-5.41, 5.68, 43.66], [-5.42, 1.79, 43.38], [-8.48, 3.72, 43.43], [-7.93, 7.64, 43.43], [-8.21, 5.68, 43.58], [-8.18, 1.8, 43.43], [-9.5, 3.8, 41.94], [-6.66, 3.76, 42.18], [-6.9, 7.55, 41.94], [-9.74, 7.64, 42.19], [-8.2, 1.78, 40.64], [-8.19, 5.67, 40.64], [-5.34, 7.59, 40.68], [-5.47, 3.73, 40.68], [-5.41, 1.8, 40.69], [-5.39, 5.69, 40.66], [-6.8, 7.63, 39.27], [-9.59, 7.64, 39.26], [-9.59, 3.74, 39.27], [-6.8, 3.74, 39.27], [-5.4, 5.67, 37.86], [-5.4, 1.78, 37.86], [-8.2, 3.71, 37.86], [-8.2, 7.6, 37.86], [-8.2, 5.7, 37.86], [-8.19, 1.81, 37.86], [-9.59, 3.74, 36.46], [-6.8, 3.75, 36.46], [-6.8, 7.63, 36.46], [-9.59, 7.64, 36.46], [-8.19, 1.78, 35.06], [-8.19, 5.67, 35.06], [-5.4, 7.6, 35.06], [-5.4, 3.71, 35.06], [-5.41, 1.81, 35.06], [-5.4, 5.7, 35.06], [-6.8, 7.63, 33.65], [-9.59, 7.64, 33.65], [-9.59, 3.74, 33.65], [-6.8, 3.74, 33.65], [-5.4, 5.67, 32.25], [-5.4, 1.78, 32.25], [-8.2, 3.71, 32.25], [-8.2, 7.6, 32.25], [-8.2, 5.7, 32.25], [-8.19, 1.81, 32.25], [-9.57, 3.75, 30.79], [-6.8, 3.73, 30.9], [-6.82, 7.62, 30.79], [-9.61, 7.66, 30.91], [-8.19, 1.79, 29.51], [-8.18, 5.68, 29.5], [-5.46, 7.59, 29.41], [-5.32, 3.77, 29.39], [-5.39, 1.8, 29.4], [-5.4, 5.68, 29.5], [-6.61, 7.62, 27.89], [-9.49, 7.53, 28.23], [-9.76, 3.77, 27.88], [-6.89, 3.81, 28.2], [-5.43, 5.64, 25.99], [-5.44, 1.82, 26.73], [-8.01, 3.75, 26.79], [-8.43, 7.65, 26.78], [-8.17, 5.7, 26.62], [-8.2, 1.78, 26.82], [-6.84, 3.51, 25.47], [-9.67, 7.82, 25.52]], "largest_force_eV_per_A": 0.112}, "notes_on_the_results": {"warnings": ["BaSrTi₂O₆'s bare levels, and so the dipole, are those of its partly filled plane, and may be far from a real surface's. So may the line-up, where the crystals hardly bond."]}, "run_times": ["structure search with the learned potential PET-MAD and D3 (224 atoms): 577 s on 16 vCPUs (AMD EPYC).", "r²SCAN+rVV10 potentials and edges of a bulk crystal in our DFT code, 2 runs (4 to 10 atoms): 8 to 10 s each on 16 vCPUs (AMD EPYC).", "HSE06 band edges of a bulk crystal in our DFT code, 2 runs (4 to 10 atoms): 8 to 11 s each on 16 vCPUs (AMD EPYC).", "r²SCAN+rVV10 relaxation of a slab in our DFT code, 3 runs (84 to 224 atoms): 43 to 1,046 s each on 16 vCPUs (AMD EPYC, Intel Xeon).", "r²SCAN+rVV10 single point of a slab in our DFT code, 3 runs (84 to 224 atoms): 135 to 311 s each on 16 vCPUs (AMD EPYC, Intel Xeon)."]}